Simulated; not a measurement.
{"series": "Ordered monolayers: R = 1H,1H,2H,2H-perfluorohexyl; bare anatase TiO₂(101); 2.58 molecules per nm²", "what_changes": "the head", "about": "These values are gathered from the members' own records, and the series may have further members that aren't given here. A pair of members is compared in the methods that have both. The methods disagree on it if two put it in opposite orders, each by more than any stated margin, and it's otherwise too close to tell if one is within that margin. Signs are counted likewise. A percentage is null where the mean size is within the margin. Agreement between methods doesn't show that they're right.", "quantities": [{"quantity": "the energy of the equation, per molecule, in eV", "methods_and_checks": ["Plane-wave PAW DFT in VASP 6.6.1, at 0 K with no vibrations. rev-vdW-DF2 relaxed the structures, and r²SCAN+rVV10, optB88-vdW and BEEF-vdW are single points on those. These calculations missed our marks against measured monolayers, as their changes of work function are off by 69 to 87%, mostly too negative, and their energies are unchecked. A second, harder search of 55 random layers found a packing over 0.1 eV lower for 3 of them, by up to 0.3 eV (16%). It moved their changes of work function, which depend strongly on the packing, by about 0.14 eV (12%) on average, and by up to 1.6 eV."], "members": [{"member": "R–COOH → RCOO* + H*", "rev-vdW-DF2": -1.76, "r²SCAN+rVV10": -2.04, "optB88-vdW": -2.16, "BEEF-vdW": -1.45}, {"member": "R–PO(OH)₂ → RPO₃H* + H*", "rev-vdW-DF2": -2.64, "r²SCAN+rVV10": -3.03, "optB88-vdW": -3.06, "BEEF-vdW": -2.13}, {"member": "R–SH → RS* + H*", "note": "Protons moved as it relaxed. In each cell the molecules have given none to the face, where by the equation they give 1. The values are of the relaxed structure.", "rev-vdW-DF2": -1.25, "r²SCAN+rVV10": -1.42, "optB88-vdW": -1.61, "BEEF-vdW": -1.05}], "agreement": {"margin": 0.1, "all methods": {"on_each_member's_sign": {"agree": 3, "disagree": 0}, "on_each_pair's_order": {"agree": 3, "disagree": 0}}, "r²SCAN+rVV10 against rev-vdW-DF2": {"on_each_member's_sign": {"agree": 3, "disagree": 0}, "on_each_pair's_order": {"agree": 3, "disagree": 0}, "mean_difference": -0.28, "mean_absolute_difference_as_percent_of_the_mean_size": 14.9, "mean_absolute_difference_in_changes_between_members_as_percent_of_their_mean_size": 15.8}, "optB88-vdW against rev-vdW-DF2": {"on_each_member's_sign": {"agree": 3, "disagree": 0}, "on_each_pair's_order": {"agree": 3, "disagree": 0}, "mean_difference": -0.393, "mean_absolute_difference_as_percent_of_the_mean_size": 20.9, "mean_absolute_difference_in_changes_between_members_as_percent_of_their_mean_size": 4.3}, "BEEF-vdW against rev-vdW-DF2": {"on_each_member's_sign": {"agree": 3, "disagree": 0}, "on_each_pair's_order": {"agree": 3, "disagree": 0}, "mean_difference": 0.34, "mean_absolute_difference_as_percent_of_the_mean_size": 18.1, "mean_absolute_difference_in_changes_between_members_as_percent_of_their_mean_size": 22.3}}}, {"quantity": "the change of work function, in eV", "methods_and_checks": ["Plane-wave PAW DFT in VASP 6.6.1, at 0 K with no vibrations. rev-vdW-DF2 relaxed the structures, and r²SCAN+rVV10, optB88-vdW and BEEF-vdW are single points on those. These calculations missed our marks against measured monolayers, as their changes of work function are off by 69 to 87%, mostly too negative, and their energies are unchecked. A second, harder search of 55 random layers found a packing over 0.1 eV lower for 3 of them, by up to 0.3 eV (16%). It moved their changes of work function, which depend strongly on the packing, by about 0.14 eV (12%) on average, and by up to 1.6 eV."], "members": [{"member": "R–COOH → RCOO* + H*", "rev-vdW-DF2": 0.04, "r²SCAN+rVV10": 0.06, "optB88-vdW": 0.05, "BEEF-vdW": 0.11}, {"member": "R–PO(OH)₂ → RPO₃H* + H*", "rev-vdW-DF2": -0.02, "r²SCAN+rVV10": 0.01, "optB88-vdW": -0.01, "BEEF-vdW": 0.05}, {"member": "R–SH → RS* + H*", "note": "Protons moved as it relaxed. In each cell the molecules have given none to the face, where by the equation they give 1. The values are of the relaxed structure.", "rev-vdW-DF2": -0.59, "r²SCAN+rVV10": -0.6, "optB88-vdW": -0.6, "BEEF-vdW": -0.58}], "agreement": {"margin": 0.3, "all methods": {"on_each_member's_sign": {"agree": 1, "disagree": 0, "too_close_to_tell": 2}, "on_each_pair's_order": {"agree": 2, "disagree": 0, "too_close_to_tell": 1}}, "r²SCAN+rVV10 against rev-vdW-DF2": {"on_each_member's_sign": {"agree": 1, "disagree": 0, "too_close_to_tell": 2}, "on_each_pair's_order": {"agree": 2, "disagree": 0, "too_close_to_tell": 1}, "mean_difference": 0.0133, "mean_absolute_difference_as_percent_of_the_mean_size": null, "mean_absolute_difference_in_changes_between_members_as_percent_of_their_mean_size": 6.3}, "optB88-vdW against rev-vdW-DF2": {"on_each_member's_sign": {"agree": 1, "disagree": 0, "too_close_to_tell": 2}, "on_each_pair's_order": {"agree": 2, "disagree": 0, "too_close_to_tell": 1}, "mean_difference": 0.00333, "mean_absolute_difference_as_percent_of_the_mean_size": null, "mean_absolute_difference_in_changes_between_members_as_percent_of_their_mean_size": 3.2}, "BEEF-vdW against rev-vdW-DF2": {"on_each_member's_sign": {"agree": 1, "disagree": 0, "too_close_to_tell": 2}, "on_each_pair's_order": {"agree": 2, "disagree": 0, "too_close_to_tell": 1}, "mean_difference": 0.05, "mean_absolute_difference_as_percent_of_the_mean_size": null, "mean_absolute_difference_in_changes_between_members_as_percent_of_their_mean_size": 9.5}}}]}